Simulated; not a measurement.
{"formula": "BaCa6O(AsO4)4", "space_group": "R-3m", "property": "infrared spectrum", "method": {"name": "r²SCAN, from the harmonic vibrations at Γ and the Born charges", "program": "dft", "known_error": "In our tests of r²SCAN on 200 measured infrared and Raman lines of 41 crystals, half of the frequencies were within 1.6% and nine in ten within 7%, soft ones worst, but no intensity was compared with a measurement."}, "notes": ["By symmetry, the optical modes are 10A1g + 13Eg, seen in Raman spectra alone; 11A2u + 14Eu, seen in infrared spectra alone; and 3A1u + 3A2g, seen in neither.", "Only a few kinds of bond are examined in naming a mode's motion, so it may also stretch others.", "The lines are at their harmonic, transverse frequencies, and a negative one is imaginary. Stability away from Γ wasn't calculated. Intensities are areas, averaged over directions and for a mole of the formula as it's written. A relative one has the largest as 100, and is null where symmetry forbids the line. Brackets give the direction of the field that is absorbed. Only the main shares of the kinetic energy are given.", "The remaining notes are on the crystal's structure and ground state.", "The gap in r²SCAN is typically 20 to 30% too narrow, by our tests."], "caution": "Some of these results are doubtful; see the notes after them.", "structure": {"cell": {"a": 7.249, "c": 25.952}, "sites": [["Ba", "3a", 0, 0, 0], ["Ca", "18h", 0.1535, 0.8465, 0.4373], ["As", "6c", 0, 0, 0.1343], ["As", "6c", 0, 0, 0.3171], ["O", "3b", 0, 0, 0.5], ["O", "6c", 0, 0, 0.1995], ["O", "6c", 0, 0, 0.383], ["O", "18h", 0.1252, 0.8748, 0.707], ["O", "18h", 0.1277, 0.8723, 0.116]], "relaxed_in": "r²SCAN", "starting_structure": "a guess, made by putting other elements into another crystal's structure, and relaxing or resizing it with learned potentials"}, "values": {"infrared_active_lines": 25, "strongest_line_cm-1": 809, "its_intensity_km_per_mol": 2312, "total_intensity_km_per_mol": 15329, "highest_polar_longitudinal_frequency_cm-1": 920, "lines": [{"frequency_cm-1": -8, "symmetry": "Eu (⊥ c)", "relative_intensity": 6, "raman_active": false, "kinetic_energy": "O 71%"}, {"frequency_cm-1": 43, "symmetry": "A2g", "relative_intensity": null, "raman_active": false, "kinetic_energy": "O 94%", "motion": "turns AsO₄ groups"}, {"frequency_cm-1": 46, "symmetry": "Eg", "relative_intensity": null, "raman_active": true, "kinetic_energy": "O 62%, Ca 35%", "motion": "turns AsO₄ groups"}, {"frequency_cm-1": 76, "symmetry": "A2u (∥ c)", "relative_intensity": 11, "raman_active": false, "kinetic_energy": "Ba 80%"}, {"frequency_cm-1": 84, "symmetry": "Eu (⊥ c)", "relative_intensity": 1, "raman_active": false, "kinetic_energy": "Ba 64%, O 18%"}, {"frequency_cm-1": 89, "symmetry": "Eg", "relative_intensity": null, "raman_active": true, "kinetic_energy": "Ca 56%, O 22%, As 22%"}, {"frequency_cm-1": 112, "symmetry": "A1g", "relative_intensity": null, "raman_active": true, "kinetic_energy": "O 49%, As 45%", "motion": "shifts AsO₄ groups"}, {"frequency_cm-1": 122, "symmetry": "Eu (⊥ c)", "relative_intensity": 0, "raman_active": false, "kinetic_energy": "Ca 45%, As 30%, O 19%"}, {"frequency_cm-1": 124, "symmetry": "A2g", "relative_intensity": null, "raman_active": false, "kinetic_energy": "Ca 58%, O 42%"}, {"frequency_cm-1": 135, "symmetry": "A1u", "relative_intensity": null, "raman_active": false, "kinetic_energy": "O 72%, Ca 28%", "motion": "turns AsO₄ groups"}, {"frequency_cm-1": 136, "symmetry": "A2u (∥ c)", "relative_intensity": 32, "raman_active": false, "kinetic_energy": "Ca 42%, As 29%, O 25%"}, {"frequency_cm-1": 138, "symmetry": "Eu (⊥ c)", "relative_intensity": 51, "raman_active": false, "kinetic_energy": "Ca 46%, O 33%, As 19%"}, {"frequency_cm-1": 138, "symmetry": "Eg", "relative_intensity": null, "raman_active": true, "kinetic_energy": "As 53%, O 25%, Ca 22%", "motion": "shifts AsO₄ groups"}, {"frequency_cm-1": 143, "symmetry": "Eg", "relative_intensity": null, "raman_active": true, "kinetic_energy": "As 37%, O 32%, Ca 31%", "motion": "shifts AsO₄ groups"}, {"frequency_cm-1": 165, "symmetry": "A1u", "relative_intensity": null, "raman_active": false, "kinetic_energy": "O 59%, Ca 41%", "motion": "turns AsO₄ groups"}, {"frequency_cm-1": 170, "symmetry": "A1g", "relative_intensity": null, "raman_active": true, "kinetic_energy": "As 58%, O 40%", "motion": "shifts AsO₄ groups"}, {"frequency_cm-1": 182, "symmetry": "A2u (∥ c)", "relative_intensity": 35, "raman_active": false, "kinetic_energy": "O 42%, Ca 32%, As 26%", "motion": "shifts AsO₄ groups"}, {"frequency_cm-1": 197, "symmetry": "Eg", "relative_intensity": null, "raman_active": true, "kinetic_energy": "O 65%, Ca 35%", "motion": "turns AsO₄ groups"}, {"frequency_cm-1": 217, "symmetry": "Eu (⊥ c)", "relative_intensity": 5, "raman_active": false, "kinetic_energy": "O 80%", "motion": "turns AsO₄ groups"}, {"frequency_cm-1": 229, "symmetry": "A1g", "relative_intensity": null, "raman_active": true, "kinetic_energy": "Ca 82%"}, {"frequency_cm-1": 240, "symmetry": "Eu (⊥ c)", "relative_intensity": 6, "raman_active": false, "kinetic_energy": "Ca 60%, O 31%"}, {"frequency_cm-1": 242, "symmetry": "Eg", "relative_intensity": null, "raman_active": true, "kinetic_energy": "O 67%, Ca 31%", "motion": "turns AsO₄ groups"}, {"frequency_cm-1": 251, "symmetry": "A2u (∥ c)", "relative_intensity": 0, "raman_active": false, "kinetic_energy": "O 54%, Ca 34%"}, {"frequency_cm-1": 278, "symmetry": "Eu (⊥ c)", "relative_intensity": 15, "raman_active": false, "kinetic_energy": "Ca 60%, O 24%, As 15%"}, {"frequency_cm-1": 286, "symmetry": "Eg", "relative_intensity": null, "raman_active": true, "kinetic_energy": "Ca 77%"}, {"frequency_cm-1": 293, "symmetry": "A2g", "relative_intensity": null, "raman_active": false, "kinetic_energy": "O 64%, Ca 36%", "motion": "turns AsO₄ groups"}, {"frequency_cm-1": 294, "symmetry": "A1u", "relative_intensity": null, "raman_active": false, "kinetic_energy": "O 69%, Ca 31%", "motion": "turns AsO₄ groups"}, {"frequency_cm-1": 298, "symmetry": "A1g", "relative_intensity": null, "raman_active": true, "kinetic_energy": "Ca 88%"}, {"frequency_cm-1": 310, "symmetry": "Eu (⊥ c)", "relative_intensity": 45, "raman_active": false, "kinetic_energy": "O 86%"}, {"frequency_cm-1": 324, "symmetry": "A2u (∥ c)", "relative_intensity": 29, "raman_active": false, "kinetic_energy": "O 55%, Ca 33%"}, {"frequency_cm-1": 333, "symmetry": "Eg", "relative_intensity": null, "raman_active": true, "kinetic_energy": "O 95%", "motion": "bends AsO₄ groups"}, {"frequency_cm-1": 351, "symmetry": "Eu (⊥ c)", "relative_intensity": 9, "raman_active": false, "kinetic_energy": "O 91%", "motion": "bends AsO₄ groups"}, {"frequency_cm-1": 364, "symmetry": "Eg", "relative_intensity": null, "raman_active": true, "kinetic_energy": "O 94%", "motion": "bends AsO₄ groups"}, {"frequency_cm-1": 372, "symmetry": "A2u (∥ c)", "relative_intensity": 1, "raman_active": false, "kinetic_energy": "O 46%, Ca 30%, As 24%", "motion": "bends AsO₄ groups"}, {"frequency_cm-1": 375, "symmetry": "A1g", "relative_intensity": null, "raman_active": true, "kinetic_energy": "O 64%, As 29%", "motion": "bends AsO₄ groups"}, {"frequency_cm-1": 384, "symmetry": "Eu (⊥ c)", "relative_intensity": 44, "raman_active": false, "kinetic_energy": "O 82%, As 16%", "motion": "bends AsO₄ groups"}, {"frequency_cm-1": 408, "symmetry": "Eu (⊥ c)", "relative_intensity": 46, "raman_active": false, "kinetic_energy": "O 95%", "motion": "bends AsO₄ groups"}, {"frequency_cm-1": 420, "symmetry": "A2u (∥ c)", "relative_intensity": 11, "raman_active": false, "kinetic_energy": "O 76%, As 22%", "motion": "bends AsO₄ groups"}, {"frequency_cm-1": 427, "symmetry": "Eg", "relative_intensity": null, "raman_active": true, "kinetic_energy": "O 82%, As 17%", "motion": "bends AsO₄ groups"}, {"frequency_cm-1": 430, "symmetry": "Eu (⊥ c)", "relative_intensity": 26, "raman_active": false, "kinetic_energy": "O 80%", "motion": "bends AsO₄ groups"}, {"frequency_cm-1": 443, "symmetry": "A1g", "relative_intensity": null, "raman_active": true, "kinetic_energy": "O 65%, As 20%", "motion": "bends AsO₄ groups"}, {"frequency_cm-1": 465, "symmetry": "Eg", "relative_intensity": null, "raman_active": true, "kinetic_energy": "O 82%, As 16%", "motion": "bends AsO₄ groups"}, {"frequency_cm-1": 785, "symmetry": "A2u (∥ c)", "relative_intensity": 71, "raman_active": false, "kinetic_energy": "O 87%", "motion": "stretches As–O"}, {"frequency_cm-1": 788, "symmetry": "A1g", "relative_intensity": null, "raman_active": true, "kinetic_energy": "O 87%", "motion": "stretches As–O"}, {"frequency_cm-1": 809, "symmetry": "Eu (⊥ c)", "relative_intensity": 100, "raman_active": false, "kinetic_energy": "O 79%, As 20%", "motion": "stretches As–O antisymmetrically"}, {"frequency_cm-1": 810, "symmetry": "Eg", "relative_intensity": null, "raman_active": true, "kinetic_energy": "O 79%, As 21%", "motion": "stretches As–O antisymmetrically"}, {"frequency_cm-1": 819, "symmetry": "A2u (∥ c)", "relative_intensity": 18, "raman_active": false, "kinetic_energy": "O 93%", "motion": "stretches As–O"}, {"frequency_cm-1": 820, "symmetry": "A1g", "relative_intensity": null, "raman_active": true, "kinetic_energy": "O 92%", "motion": "stretches As–O"}, {"frequency_cm-1": 836, "symmetry": "A1g", "relative_intensity": null, "raman_active": true, "kinetic_energy": "O 85%, As 15%", "motion": "stretches As–O antisymmetrically"}, {"frequency_cm-1": 857, "symmetry": "A2u (∥ c)", "relative_intensity": 3, "raman_active": false, "kinetic_energy": "O 90%", "motion": "stretches As–O"}, {"frequency_cm-1": 876, "symmetry": "Eg", "relative_intensity": null, "raman_active": true, "kinetic_energy": "O 81%, As 19%", "motion": "stretches As–O antisymmetrically"}, {"frequency_cm-1": 877, "symmetry": "A1g", "relative_intensity": null, "raman_active": true, "kinetic_energy": "O 99%", "motion": "stretches As–O symmetrically"}, {"frequency_cm-1": 879, "symmetry": "Eu (⊥ c)", "relative_intensity": 91, "raman_active": false, "kinetic_energy": "O 81%, As 19%", "motion": "stretches As–O antisymmetrically"}, {"frequency_cm-1": 886, "symmetry": "A2u (∥ c)", "relative_intensity": 4, "raman_active": false, "kinetic_energy": "O 91%", "motion": "stretches As–O"}]}, "ground_state": {"method": "r²SCAN", "program": "dft", "energy_above_hull_meV_per_atom": 0, "magnetic_order": "none"}, "notes_on_the_results": {"notes": ["The second strongest line, at 879 cm⁻¹, is 91% as strong as the strongest, so a small error could make them change places.", "The Born charges, as means over directions and each element's atoms, are 2.87 for Ba, 2.44 for Ca, 3.28 for As and −1.80 for O. A line's dipole needn't follow from the mean Born charges, since their principal values run from −2.86 to −1.29 for O.", "The lowest vibration at Γ, at 8i cm⁻¹, is too near zero to tell whether the crystal would distort."]}, "run_times": {"this_property": ["r²SCAN DFPT Γ-point phonons, permittivity and Born charges with their ground state (28 atoms, 25 k-points, further k-points of its own for the field's response): 63 s on 16 vCPUs (AMD EPYC)."]}}